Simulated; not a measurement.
{"formula": "Ti2RuGa3", "space_group": "P6_3/mmc", "property": "plasma frequency and Fermi velocity", "method": {"name": "r²SCAN", "program": "The DFT code and BoltzTraP2 26.3.1", "known_error": "In our tests on 28 metals, its plasma frequencies missed the measured ones by 13% in the median and were mostly too high, most of all in the magnets Fe and FeSn, at 1.7 and 2.6 times the measured."}, "notes": ["BoltzTraP2 interpolated the bands from 702 irreducible k-points. The sums over the Fermi surface are at 300 K, without spin–orbit coupling, averaged over magnetic domains. The plasma frequency is Drude's, unscreened. All electrons are taken to have one mean free path λ, which isn't calculated. Correlations that make electrons heavier are left out.", "These are the figures of the magnetic order that is given, and can change much with that order."], "caution": "The crystal's structure or ground state is in some doubt; see the notes after the results.", "structure": {"cell": {"a": 5.062, "c": 8.163}, "sites": [["Ti", "4f", "1/3", "2/3", 0.0533], ["Ru", "2a", 0, 0, 0], ["Ga", "6h", 0.8302, 0.6604, 0.25]], "relaxed_in": "r²SCAN", "starting_structure": "a guess, made by putting other elements into a known structure and scaling its cell"}, "values": {"plasma_frequency_eV": 2.06, "rms_fermi_velocity_1e5_m_per_s": 2.36, "resistivity_times_mean_free_path_1e-16_ohm_m2": 29.8, "lowest_plasma_frequency_eV": 1.52, "highest_plasma_frequency_eV": 2.84, "resistivity_times_mean_free_path_along_best_axis_1e-16_ohm_m2": 17.4, "resistivity_times_mean_free_path_along_worst_axis_1e-16_ohm_m2": 46.0}, "ground_state": {"method": "r²SCAN", "program": "dft", "energy_above_hull_meV_per_atom": 74, "magnetic_order": "antiferromagnetic", "kind_of_order_is_decided_in_this_method": false}, "notes_on_the_results": {"notes": ["The plasma frequency is 1.52 eV in the ab plane and 2.84 along c, with a root mean square of 2.06. On their own k-mesh, these sums have 0.44 states per eV and atom at the Fermi level.", "The resistivity times λ is 46.0 × 10⁻¹⁶ Ω m² in the ab plane and 17.4 along c, with a harmonic mean of 29.8.", "The remaining notes are on the crystal's structure and ground state.", "The magnetic order is undecided, since the lowest states are too close to rank with confidence. DFT often gives a metal weak moments that the real one lacks, so this one's may not be real.", "In its magnetic order, a distortion strains the crystal by up to 0.3%, which is averaged out in the structure that is given."]}, "run_times": {"this_property": ["r²SCAN single point with band energies, 8 runs (24 atoms, 300 k-points, spin-polarised): from 68 s (bands at 52 k-points) to 3.0 min (bands at 320 k-points) on 16 vCPUs (AMD EPYC), summing to 17 min.", "BoltzTraP2, band interpolation and Boltzmann transport, 4 runs (24 atoms): from 4 s (20 bands, 52 irreducible k-points) to 6 s (22 bands, 702 irreducible k-points) on 4 vCPUs (AMD EPYC), summing to 19 s.", "Together these used 4.7 vCPU-hours."]}}